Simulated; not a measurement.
{"formula": "CuMnCr4Se8", "space_group": "F-43m", "property": "magnetocrystalline anisotropy and orbital moments", "method": {"name": "r²SCAN with spin–orbit coupling, by second variation with a local stand-in for r²SCAN's exchange–correlation kernel in the spins' response", "program": "dft", "known_error": "We haven't tested its orbital moments against measurements."}, "notes": ["Orbital moments are means over a site's atoms, within atomic spheres, in second variation, and positive where parallel to the atom's spin.", "The finest k-mesh has 125 points, with 161 empty bands and a smearing of 0.1 eV.", "An element's sites are numbered as they come in the structure.", "The remaining notes are on the crystal's structure and ground state.", "Without a U, r²SCAN can turn an insulating sulfide or selenide with moments into a metal, as r²SCAN did GaV₄S₈ in our tests, though most such metals had no gap in HSE06 either.", "r²SCAN can give a metal moments that are too large, or that the real one lacks, and can choose the wrong order."], "caution": "The crystal's structure or ground state is in some doubt; see the notes after the results.", "values": {"anisotropy_constant_MJ_per_m3": null, "spin_magnetisation_T": 0.64, "orbital_moments_μB": {"spins along a": {"Cu": 0.008, "Mn": 0.014, "Cr": -0.008, "Se1": 0.009, "Se2": 0.009}}}, "structure": {"cell": {"a": 10.514}, "sites": [["Cu", "4a", 0, 0, 0], ["Mn", "4c", 0.25, 0.25, 0.25], ["Cr", "16e", 0.6271, 0.6271, 0.6271], ["Se", "16e", 0.3851, 0.3851, 0.3851], ["Se", "16e", 0.8675, 0.8675, 0.8675]], "relaxed_in": "r²SCAN", "starting_structure": "a guess, made by putting other elements into another crystal's structure, and relaxing or resizing it with learned potentials"}, "ground_state": {"method": "r²SCAN", "program": "dft", "energy_above_hull_meV_per_atom": 1, "magnetic_order": "ferromagnetic"}, "notes_on_the_results": {"notes": ["Spin–orbit coupling is added to the collinear state by second variation. In r²SCAN the spin moments within atomic spheres are Cu −0.17, Mn 4.11, Cr 2.97, Se1 −0.13, Se2 −0.15 μB.", "The crystal and its order are cubic, so to second order in the coupling no direction is favoured. The fourth-order constant that is left isn't calculated. In a metal it is usually some hundredths of a MJ/m³, but can be much more where an atom has a large orbital moment.", "The remaining notes are on the crystal's structure and ground state.", "The Mn ions lie on a symmetry axis and, by a rough count from the net moment, may have their d level partly filled, and no run started from a Jahn–Teller distortion that alternates from ion to ion. So r²SCAN could have missed a gap that needs such a distortion, or an order of the orbitals or charges.", "The ground state's Fermi level lies about 0.5 eV below a gap of about 0.5 eV, with 1 hole between them for every 14 atoms."]}, "run_times": {"this_property": ["r²SCAN single point with force-theorem magnetic anisotropy (14 atoms, 5×5×5 k-mesh, spin-polarised): 2.4 min on 4 vCPUs (AMD EPYC)."]}}